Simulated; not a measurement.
{"formula": "CaLa2O4", "space_group": "Pnma", "property": "infrared spectrum", "method": {"name": "r²SCAN, from the harmonic vibrations at Γ and the Born charges", "program": "dft", "known_error": "In our tests of r²SCAN on 200 measured infrared and Raman lines of 41 crystals, half of the frequencies were within 1.6% and nine in ten within 7%, soft ones worst, but no intensity was compared with a measurement."}, "notes": ["By symmetry, the optical modes are 14Ag + 7B1g + 14B2g + 7B3g, seen in Raman spectra alone; 13B1u + 6B2u + 13B3u, seen in infrared spectra alone; and 7Au, seen in neither.", "Only a few kinds of bond are examined in naming a mode's motion, so it may also stretch others.", "The lines are at their harmonic, transverse frequencies, and a negative one is imaginary. Stability away from Γ wasn't calculated. Intensities are areas, averaged over directions and for a mole of the formula as it's written. A relative one has the largest as 100, and is null where symmetry forbids the line. Brackets give the direction of the field that is absorbed. Only the main shares of the kinetic energy are given.", "The remaining notes are on the crystal's structure and ground state.", "The gap in r²SCAN is typically 20 to 30% too narrow, by our tests."], "caution": "Some of these results are doubtful; see the notes after them.", "values": {"infrared_active_lines": 32, "strongest_line_cm-1": null, "as_calculated_for_the_unstable_structure": {"strongest_line_cm-1": 190, "its_intensity_km_per_mol": 1324, "total_intensity_km_per_mol": 6305, "highest_polar_longitudinal_frequency_cm-1": 572, "lines": [{"frequency_cm-1": -51, "symmetry": "B1g", "relative_intensity": null, "raman_active": true, "kinetic_energy": "Ca 91%", "motion": "stretches Ca–O"}, {"frequency_cm-1": -48, "symmetry": "B2u (∥ b)", "relative_intensity": 23, "raman_active": false, "kinetic_energy": "Ca 83%", "motion": "stretches Ca–O"}, {"frequency_cm-1": -40, "symmetry": "B3g", "relative_intensity": null, "raman_active": true, "kinetic_energy": "Ca 96%", "motion": "stretches Ca–O"}, {"frequency_cm-1": -36, "symmetry": "Au", "relative_intensity": null, "raman_active": false, "kinetic_energy": "Ca 97%", "motion": "stretches Ca–O"}, {"frequency_cm-1": 52, "symmetry": "Au", "relative_intensity": null, "raman_active": false, "kinetic_energy": "La 81%, O 18%"}, {"frequency_cm-1": 58, "symmetry": "B1u (∥ c)", "relative_intensity": 9, "raman_active": false, "kinetic_energy": "La 69%, O 19%"}, {"frequency_cm-1": 67, "symmetry": "Ag", "relative_intensity": null, "raman_active": true, "kinetic_energy": "La 89%"}, {"frequency_cm-1": 70, "symmetry": "B3u (∥ a)", "relative_intensity": 0, "raman_active": false, "kinetic_energy": "La 92%"}, {"frequency_cm-1": 75, "symmetry": "B1g", "relative_intensity": null, "raman_active": true, "kinetic_energy": "La 89%"}, {"frequency_cm-1": 79, "symmetry": "Au", "relative_intensity": null, "raman_active": false, "kinetic_energy": "La 88%"}, {"frequency_cm-1": 83, "symmetry": "B1u (∥ c)", "relative_intensity": 0, "raman_active": false, "kinetic_energy": "La 81%"}, {"frequency_cm-1": 86, "symmetry": "B3g", "relative_intensity": null, "raman_active": true, "kinetic_energy": "La 91%"}, {"frequency_cm-1": 89, "symmetry": "B3u (∥ a)", "relative_intensity": 0, "raman_active": false, "kinetic_energy": "La 56%, O 35%"}, {"frequency_cm-1": 95, "symmetry": "B2g", "relative_intensity": null, "raman_active": true, "kinetic_energy": "La 84%"}, {"frequency_cm-1": 95, "symmetry": "B2u (∥ b)", "relative_intensity": 4, "raman_active": false, "kinetic_energy": "La 88%"}, {"frequency_cm-1": 103, "symmetry": "B3g", "relative_intensity": null, "raman_active": true, "kinetic_energy": "La 93%"}, {"frequency_cm-1": 104, "symmetry": "Ag", "relative_intensity": null, "raman_active": true, "kinetic_energy": "La 74%, Ca 22%"}, {"frequency_cm-1": 105, "symmetry": "B2g", "relative_intensity": null, "raman_active": true, "kinetic_energy": "La 79%"}, {"frequency_cm-1": 106, "symmetry": "Ag", "relative_intensity": null, "raman_active": true, "kinetic_energy": "La 38%, O 38%, Ca 23%"}, {"frequency_cm-1": 113, "symmetry": "B1g", "relative_intensity": null, "raman_active": true, "kinetic_energy": "La 90%"}, {"frequency_cm-1": 120, "symmetry": "B3u (∥ a)", "relative_intensity": 0, "raman_active": false, "kinetic_energy": "La 56%, Ca 23%, O 21%"}, {"frequency_cm-1": 121, "symmetry": "B2g", "relative_intensity": null, "raman_active": true, "kinetic_energy": "La 64%, O 26%"}, {"frequency_cm-1": 125, "symmetry": "Ag", "relative_intensity": null, "raman_active": true, "kinetic_energy": "La 54%, O 37%"}, {"frequency_cm-1": 128, "symmetry": "B1u (∥ c)", "relative_intensity": 3, "raman_active": false, "kinetic_energy": "La 66%, O 25%"}, {"frequency_cm-1": 160, "symmetry": "B3u (∥ a)", "relative_intensity": 1, "raman_active": false, "kinetic_energy": "O 36%, Ca 33%, La 31%"}, {"frequency_cm-1": 162, "symmetry": "B2g", "relative_intensity": null, "raman_active": true, "kinetic_energy": "La 65%, O 20%"}, {"frequency_cm-1": 164, "symmetry": "B2g", "relative_intensity": null, "raman_active": true, "kinetic_energy": "La 35%, Ca 33%, O 33%"}, {"frequency_cm-1": 177, "symmetry": "Ag", "relative_intensity": null, "raman_active": true, "kinetic_energy": "La 40%, O 39%, Ca 21%", "motion": "stretches Ca–O and La–O"}, {"frequency_cm-1": 184, "symmetry": "B1u (∥ c)", "relative_intensity": 54, "raman_active": false, "kinetic_energy": "Ca 52%, O 42%", "motion": "stretches Ca–O"}, {"frequency_cm-1": 185, "symmetry": "B2u (∥ b)", "relative_intensity": 28, "raman_active": false, "kinetic_energy": "O 89%", "motion": "stretches La–O"}, {"frequency_cm-1": 185, "symmetry": "Au", "relative_intensity": null, "raman_active": false, "kinetic_energy": "O 84%, La 16%", "motion": "stretches La–O"}, {"frequency_cm-1": 190, "symmetry": "B3u (∥ a)", "relative_intensity": 100, "raman_active": false, "kinetic_energy": "O 86%", "motion": "stretches La–O"}, {"frequency_cm-1": 194, "symmetry": "B3g", "relative_intensity": null, "raman_active": true, "kinetic_energy": "O 91%", "motion": "stretches La–O"}, {"frequency_cm-1": 195, "symmetry": "B1u (∥ c)", "relative_intensity": 13, "raman_active": false, "kinetic_energy": "O 77%, La 22%", "motion": "stretches La–O"}, {"frequency_cm-1": 199, "symmetry": "B1g", "relative_intensity": null, "raman_active": true, "kinetic_energy": "O 92%", "motion": "stretches La–O and Ca–O"}, {"frequency_cm-1": 200, "symmetry": "B2u (∥ b)", "relative_intensity": 88, "raman_active": false, "kinetic_energy": "O 83%, La 15%", "motion": "stretches La–O"}, {"frequency_cm-1": 202, "symmetry": "Au", "relative_intensity": null, "raman_active": false, "kinetic_energy": "O 92%", "motion": "stretches La–O"}, {"frequency_cm-1": 204, "symmetry": "B2g", "relative_intensity": null, "raman_active": true, "kinetic_energy": "O 46%, Ca 39%", "motion": "stretches Ca–O and La–O"}, {"frequency_cm-1": 212, "symmetry": "Ag", "relative_intensity": null, "raman_active": true, "kinetic_energy": "O 46%, Ca 45%", "motion": "stretches Ca–O"}, {"frequency_cm-1": 213, "symmetry": "B1u (∥ c)", "relative_intensity": 15, "raman_active": false, "kinetic_energy": "O 39%, Ca 37%, La 24%", "motion": "stretches Ca–O"}, {"frequency_cm-1": 216, "symmetry": "B3g", "relative_intensity": null, "raman_active": true, "kinetic_energy": "O 98%", "motion": "stretches La–O and Ca–O"}, {"frequency_cm-1": 217, "symmetry": "Ag", "relative_intensity": null, "raman_active": true, "kinetic_energy": "La 53%, O 45%"}, {"frequency_cm-1": 222, "symmetry": "B1g", "relative_intensity": null, "raman_active": true, "kinetic_energy": "O 96%", "motion": "stretches La–O"}, {"frequency_cm-1": 230, "symmetry": "B3u (∥ a)", "relative_intensity": 0, "raman_active": false, "kinetic_energy": "Ca 44%, La 41%, O 15%"}, {"frequency_cm-1": 233, "symmetry": "Au", "relative_intensity": null, "raman_active": false, "kinetic_energy": "O 98%", "motion": "stretches La–O"}, {"frequency_cm-1": 234, "symmetry": "B1u (∥ c)", "relative_intensity": 32, "raman_active": false, "kinetic_energy": "O 65%, La 23%", "motion": "stretches La–O"}, {"frequency_cm-1": 238, "symmetry": "B2g", "relative_intensity": null, "raman_active": true, "kinetic_energy": "O 48%, La 32%, Ca 20%"}, {"frequency_cm-1": 239, "symmetry": "B2u (∥ b)", "relative_intensity": 0, "raman_active": false, "kinetic_energy": "O 100%", "motion": "stretches La–O and Ca–O"}, {"frequency_cm-1": 255, "symmetry": "B3u (∥ a)", "relative_intensity": 0, "raman_active": false, "kinetic_energy": "O 64%, Ca 30%"}, {"frequency_cm-1": 256, "symmetry": "B3u (∥ a)", "relative_intensity": 3, "raman_active": false, "kinetic_energy": "O 58%, Ca 34%"}, {"frequency_cm-1": 258, "symmetry": "B1g", "relative_intensity": null, "raman_active": true, "kinetic_energy": "O 100%", "motion": "stretches La–O and Ca–O"}, {"frequency_cm-1": 260, "symmetry": "B1u (∥ c)", "relative_intensity": 0, "raman_active": false, "kinetic_energy": "O 64%, Ca 28%", "motion": "stretches Ca–O and La–O"}, {"frequency_cm-1": 263, "symmetry": "B3g", "relative_intensity": null, "raman_active": true, "kinetic_energy": "O 100%", "motion": "stretches La–O and Ca–O"}, {"frequency_cm-1": 264, "symmetry": "Ag", "relative_intensity": null, "raman_active": true, "kinetic_energy": "O 58%, Ca 38%", "motion": "stretches Ca–O"}, {"frequency_cm-1": 266, "symmetry": "B2g", "relative_intensity": null, "raman_active": true, "kinetic_energy": "O 61%, Ca 36%", "motion": "stretches Ca–O"}, {"frequency_cm-1": 268, "symmetry": "Ag", "relative_intensity": null, "raman_active": true, "kinetic_energy": "O 72%, Ca 15%", "motion": "stretches La–O"}, {"frequency_cm-1": 288, "symmetry": "B1u (∥ c)", "relative_intensity": 8, "raman_active": false, "kinetic_energy": "O 69%, Ca 18%", "motion": "stretches La–O"}, {"frequency_cm-1": 292, "symmetry": "B2g", "relative_intensity": null, "raman_active": true, "kinetic_energy": "O 87%"}, {"frequency_cm-1": 325, "symmetry": "B3u (∥ a)", "relative_intensity": 9, "raman_active": false, "kinetic_energy": "O 91%"}, {"frequency_cm-1": 328, "symmetry": "Ag", "relative_intensity": null, "raman_active": true, "kinetic_energy": "O 85%", "motion": "stretches La–O"}, {"frequency_cm-1": 333, "symmetry": "B2g", "relative_intensity": null, "raman_active": true, "kinetic_energy": "O 99%", "motion": "stretches La–O and Ca–O"}, {"frequency_cm-1": 357, "symmetry": "B2g", "relative_intensity": null, "raman_active": true, "kinetic_energy": "O 95%"}, {"frequency_cm-1": 359, "symmetry": "Ag", "relative_intensity": null, "raman_active": true, "kinetic_energy": "O 91%", "motion": "stretches La–O"}, {"frequency_cm-1": 366, "symmetry": "B3u (∥ a)", "relative_intensity": 45, "raman_active": false, "kinetic_energy": "O 93%", "motion": "stretches La–O"}, {"frequency_cm-1": 374, "symmetry": "Ag", "relative_intensity": null, "raman_active": true, "kinetic_energy": "O 84%", "motion": "stretches La–O"}, {"frequency_cm-1": 395, "symmetry": "B1u (∥ c)", "relative_intensity": 2, "raman_active": false, "kinetic_energy": "O 93%", "motion": "stretches La–O"}, {"frequency_cm-1": 412, "symmetry": "Ag", "relative_intensity": null, "raman_active": true, "kinetic_energy": "O 99%", "motion": "stretches Ca–O and La–O"}, {"frequency_cm-1": 413, "symmetry": "B1g", "relative_intensity": null, "raman_active": true, "kinetic_energy": "O 95%", "motion": "stretches La–O"}, {"frequency_cm-1": 413, "symmetry": "B3g", "relative_intensity": null, "raman_active": true, "kinetic_energy": "O 95%", "motion": "stretches La–O"}, {"frequency_cm-1": 415, "symmetry": "B2u (∥ b)", "relative_intensity": 28, "raman_active": false, "kinetic_energy": "O 96%", "motion": "stretches La–O"}, {"frequency_cm-1": 415, "symmetry": "Au", "relative_intensity": null, "raman_active": false, "kinetic_energy": "O 96%", "motion": "stretches La–O"}, {"frequency_cm-1": 431, "symmetry": "B1u (∥ c)", "relative_intensity": 0, "raman_active": false, "kinetic_energy": "O 94%", "motion": "stretches Ca–O and La–O"}, {"frequency_cm-1": 449, "symmetry": "B3u (∥ a)", "relative_intensity": 0, "raman_active": false, "kinetic_energy": "O 90%", "motion": "stretches La–O and Ca–O"}, {"frequency_cm-1": 461, "symmetry": "B2g", "relative_intensity": null, "raman_active": true, "kinetic_energy": "O 86%", "motion": "stretches Ca–O and La–O"}, {"frequency_cm-1": 474, "symmetry": "B3u (∥ a)", "relative_intensity": 0, "raman_active": false, "kinetic_energy": "O 89%", "motion": "stretches La–O"}, {"frequency_cm-1": 501, "symmetry": "B1u (∥ c)", "relative_intensity": 5, "raman_active": false, "kinetic_energy": "O 94%", "motion": "stretches La–O"}, {"frequency_cm-1": 531, "symmetry": "B2g", "relative_intensity": null, "raman_active": true, "kinetic_energy": "O 89%", "motion": "stretches La–O"}, {"frequency_cm-1": 539, "symmetry": "B3u (∥ a)", "relative_intensity": 0, "raman_active": false, "kinetic_energy": "O 98%", "motion": "stretches La–O"}, {"frequency_cm-1": 556, "symmetry": "B1u (∥ c)", "relative_intensity": 2, "raman_active": false, "kinetic_energy": "O 93%", "motion": "stretches La–O"}, {"frequency_cm-1": 563, "symmetry": "Ag", "relative_intensity": null, "raman_active": true, "kinetic_energy": "O 97%", "motion": "stretches La–O"}, {"frequency_cm-1": 565, "symmetry": "B2g", "relative_intensity": null, "raman_active": true, "kinetic_energy": "O 93%", "motion": "stretches La–O"}]}}, "structure": {"cell": {"a": 10.267, "b": 3.614, "c": 11.965}, "sites": [["Ca", "4c", 0.2514, 0.25, 0.1394], ["La", "4c", 0.0643, 0.25, 0.8767], ["La", "4c", 0.1046, 0.25, 0.3914], ["O", "4c", 0.0587, 0.25, 0.5937], ["O", "4c", 0.2668, 0.25, 0.7946], ["O", "4c", 0.3358, 0.25, 0.504], ["O", "4c", 0.5389, 0.25, 0.302]], "relaxed_in": "r²SCAN", "starting_structure": "a guess, made by putting other elements into a known structure and scaling its cell"}, "ground_state": {"method": "r²SCAN", "program": "dft", "energy_above_hull_meV_per_atom": 131, "magnetic_order": "none"}, "notes_on_the_results": {"notes": ["The second strongest line, at 200 cm⁻¹, is 88% as strong as the strongest, so a small error could make them change places. No line or strength counts as a value, since the structure is unstable.", "The Born charges, as means over directions and each element's atoms, are 2.50 for Ca, 4.01 for La and −2.63 for O. A line's dipole needn't follow from the mean Born charges, since their principal values run from −3.32 to −1.95 for O.", "An imaginary frequency means that in r²SCAN the crystal would distort along that vibration. Moving the atoms along the vibration at 51i cm⁻¹ would lower the space group to P2_1/c.", "The remaining notes are on the crystal's structure and ground state.", "The crystal's relaxation moved far from the starting structure."]}, "run_times": {"this_property": ["r²SCAN DFPT Γ-point phonons, permittivity and Born charges with their ground state (28 atoms, 24 k-points, further k-points of its own for the field's response): 1.8 min on 16 vCPUs (AMD EPYC)."]}}